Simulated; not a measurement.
{"formula": "BaNi3Ag2", "space_group": "P6/mmm", "property": "magnetic ground state among collinear orders", "method": {"name": "r²SCAN", "program": "dft", "known_error": "On metals of V to Ni other than oxides and halides in our tests, it told rightly whether a magnet has a net moment or is an antiferromagnet in 82 of 96, made strong magnets' net moments 14% too large on average, and gave moments to 13 of 22 that have no magnetic order. Its competing phases and elements may have used any of our builds. Put on one zero, their energies agreed within 0.13 meV per atom in nine of ten, but about one magnetic run in fifty ended in another state."}, "notes": ["The moments are spins alone, and a site's is that within a sphere whose radius is about 0.4 of its atom's shortest bond.", "Moments that are too large can reverse the polarisation's sign, as they do in iron.", "In our tests r²SCAN made most magnetic metals' net moments too large, a few by over half. A weak moment can be several times too large, and even a large one may not be real."], "caution": "Some of these results are doubtful; see the notes after them.", "values": {"magnetic_order": "ferromagnetic", "kind_of_order_is_decided_in_this_method": false, "net_moment_μB_per_formula_unit": 0.95, "magnetisation_T": 0.1, "site_moments_μB": {"Ni": 0.4}, "spin_polarisation_at_fermi_level_percent": -69, "list_of_orders": [{"order": "parallel spins", "energy_meV_per_magnetic_atom": 0}, {"order": "spins opposed in all of the Ni–Ni pairs at 4.22 Å (0.3 μB on Ni)", "energy_meV_per_magnetic_atom": 3.2}, {"order": "no moments", "energy_meV_per_magnetic_atom": 9.0}]}, "structure": {"cell": {"a": 5.411, "c": 4.217}, "sites": [["Ba", "1a", 0, 0, 0], ["Ni", "3g", 0.5, 0, 0.5], ["Ag", "2c", "1/3", "2/3", 0]], "relaxed_in": "r²SCAN", "starting_structure": "a guess, made by putting other elements into a known structure and scaling its cell"}, "ground_state": {"method": "r²SCAN", "program": "dft", "energy_above_hull_meV_per_atom": 302}, "notes_on_the_results": {"notes": ["By their coarse meshes of k-points, the list's energies can be several meV off.", "The polarisation is averaged over about 0.1 eV, and is negative since it favours the minority spin.", "The magnetic order is undecided, since the lowest states are too close to rank with confidence. One of them has opposed spins and no net moment, and the values are for another. DFT often gives a metal weak moments that the real one lacks, so this one's may not be real.", "This is the lowest state found from seven collinear starts. The list's distances and energies, per Ni, are from rougher runs with fewer k-points, on the structure relaxed from parallel spins. With the two compared states relaxed and with the full k-points, the best other state lies 2.0 meV per Ni higher."]}}